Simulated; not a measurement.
{"title": "Ordered monolayers of R–SO₃H (R = octyl) on bare Mo(110)", "method": "Plane-wave PAW DFT in VASP 6.6.1, at 0 K with no vibrations. rev-vdW-DF2 relaxed the structures, and r²SCAN+rVV10, optB88-vdW and BEEF-vdW are single points on those. The three vdW-DFs use VASP's recommended PAW datasets at 500 eV, and r²SCAN+rVV10 harder ones at 600 eV. The single points have real-space projectors, a dipole correction and on a metal a finer mesh of k-points than the relaxations. Smearing is Gaussian, of 0.15 eV on a metal and otherwise 0.03, and energies are extrapolated to none. At each density, rigid molecules with extended chains were packed from random starts, the learned potential PET-MAD-S with D3 relaxed and varied the best of those, and DFT relaxed the lowest few. The free molecule is the lowest of up to four conformers, with its chain extended.", "known_errors": "This kind of calculation missed our marks against measured monolayers, each of which was compared at its measured density, or else at the one with the lowest energy per molecule. For 33 layers the change of work function was off by 0.5 to 0.6 eV (69 to 87%, by the functional), mostly too negative, which is about as poor as guessing one value. Only 8 of those were measured from a clean face, and there rev-vdW-DF2 was off by 0.4 eV (56%). The tilts of 22 were off by 23° (109%), mostly too large. The thicknesses of 13 were off by 18%, and the densities of 18 by 19%, both mostly too small. The energies are unchecked. A second, harder search of 55 random layers found a packing over 0.1 eV lower for 3 of them, by up to 0.3 eV (16%). It moved their changes of work function, which depend strongly on the packing, by about 0.14 eV (12%) on average, and by up to 1.6 eV. Finer k-points moved 16 layers' energies by at most 0.02 eV (0.3% on average). The layer is a perfect crystal with at most three molecules in its cell, on a flat face. So small a cell can space the heads unevenly, which overstates a layer's crowding. A real layer has disordered chains, domains and pinholes, and may rebuild the face, as thiolates do on Cu, Ag and Au by binding adatoms. The search started from the stated form of the head, with acidic protons free to move, so another form may be lower. No barrier to forming the layer, or to its falling apart, was calculated. The energies leave out the entropy that a gas loses on binding, and any solvent, so they don't by themselves say which density forms. ", "face": {"name": "bare Mo(110)", "made": "The slab was cut from the bulk crystal, with 4 atomic layers. The lowest 2 are held at the bulk's places. It keeps the lattice constants of r²SCAN+rVV10, and was relaxed again in each layer's own cell."}, "molecule": {"formula": "C₈H₁₈O₃S", "smiles": "OS(=O)(=O)CCCCCCCC", "R": "octyl"}, "equation": "R–SO₃H → RSO₃* + ½ H₂", "notation": "* marks what is on the face, and a negative energy is downhill from the clean face and the gas. A tilt is from the face's normal, and the thickness runs from the clean face's highest atom to each molecule's highest, both other than H, and is averaged over the cell's molecules. The change of work function is that of the vacuum level over the face, against that under the slab.", "layers": [{"molecules_per_nm²": 4.77, "area_per_molecule_Å²": 21.0, "molecules_in_the_cell": 1, "k_points": "9×10", "energy_of_the_equation_per_molecule_eV": {"rev-vdW-DF2": -3.12, "r²SCAN+rVV10": -3.39, "optB88-vdW": -3.5, "BEEF-vdW": -2.57}, "energy_per_area_in_rev-vdW-DF2_eV_per_nm²": -14.9, "change_of_work_function_eV": {"rev-vdW-DF2": -3.09, "r²SCAN+rVV10": -3.19, "optB88-vdW": -3.06, "BEEF-vdW": -2.91}, "work_function_of_the_clean_slab_eV": {"rev-vdW-DF2": 4.83, "r²SCAN+rVV10": 4.76, "optB88-vdW": 4.84, "BEEF-vdW": 4.79}, "tilt_of_each_tail_degrees": [35], "thickness_Å": 11.5, "gauche_bonds_within_the_cell's_tails": 0, "each_molecule's_bonds_to_the_face_Å": ["O–Mo 2.22, O–Mo 2.25, O–Mo 2.25"], "packings_relaxed_with_the_potential": 72, "DFT's_other_packings_above_it_eV_per_molecule": [0.01, 0.22]}, {"molecules_per_nm²": 4.09, "area_per_molecule_Å²": 24.5, "molecules_in_the_cell": 2, "k_points": "5×8", "energy_of_the_equation_per_molecule_eV": {"rev-vdW-DF2": -3.07, "r²SCAN+rVV10": -3.3, "optB88-vdW": -3.44, "BEEF-vdW": -2.68}, "energy_per_area_in_rev-vdW-DF2_eV_per_nm²": -12.6, "change_of_work_function_eV": {"rev-vdW-DF2": -2.93, "r²SCAN+rVV10": -3.03, "optB88-vdW": -2.91, "BEEF-vdW": -2.75}, "work_function_of_the_clean_slab_eV": {"rev-vdW-DF2": 4.84, "r²SCAN+rVV10": 4.77, "optB88-vdW": 4.85, "BEEF-vdW": 4.79}, "tilt_of_each_tail_degrees": [41, 42], "thickness_Å": 10.9, "gauche_bonds_within_the_cell's_tails": 0, "each_molecule's_bonds_to_the_face_Å": ["O–Mo 2.21, O–Mo 2.27, O–Mo 2.27", "O–Mo 2.24, O–Mo 2.26, O–Mo 2.28"], "packings_relaxed_with_the_potential": 78, "DFT's_other_packings_above_it_eV_per_molecule": [0.06, 0.07]}, {"molecules_per_nm²": 3.58, "area_per_molecule_Å²": 28.0, "molecules_in_the_cell": 1, "k_points": "8×8", "energy_of_the_equation_per_molecule_eV": {"rev-vdW-DF2": -3.03, "r²SCAN+rVV10": -3.25, "optB88-vdW": -3.38, "BEEF-vdW": -2.66}, "energy_per_area_in_rev-vdW-DF2_eV_per_nm²": -10.8, "change_of_work_function_eV": {"rev-vdW-DF2": -2.73, "r²SCAN+rVV10": -2.85, "optB88-vdW": -2.71, "BEEF-vdW": -2.56}, "work_function_of_the_clean_slab_eV": {"rev-vdW-DF2": 4.86, "r²SCAN+rVV10": 4.76, "optB88-vdW": 4.85, "BEEF-vdW": 4.79}, "tilt_of_each_tail_degrees": [51], "thickness_Å": 9.7, "gauche_bonds_within_the_cell's_tails": 0, "each_molecule's_bonds_to_the_face_Å": ["O–Mo 2.22, O–Mo 2.23, O–Mo 2.33"], "packings_relaxed_with_the_potential": 78, "DFT's_other_packings_above_it_eV_per_molecule": [0.01, 0.04]}], "between_the_densities": {"molecules_per_nm²_with_the_lowest_energy_per_molecule": {"rev-vdW-DF2": 4.77, "r²SCAN+rVV10": 4.77, "optB88-vdW": 4.77, "BEEF-vdW": 4.09}, "one_density_is_within_0.05_eV_of_the_lowest_in_every_method": false, "energy_of_each_added_molecule_eV": {"from 3.58 to 4.09 per nm²": {"rev-vdW-DF2": -3.4, "r²SCAN+rVV10": -3.7, "optB88-vdW": -3.8, "BEEF-vdW": -2.8}, "from 4.09 to 4.77 per nm²": {"rev-vdW-DF2": -3.4, "r²SCAN+rVV10": -3.9, "optB88-vdW": -3.9, "BEEF-vdW": -1.9}}, "note": "An added molecule's energy is a small difference between two layers, which magnifies their errors several times."}, "structure_of_one_layer": {"molecules_per_nm²": 4.77, "cell_Å": [[0.908, 5.134, 0.0], [-3.63, 2.567, 0.0], [0.0, 0.0, 36.0]], "atoms_Å": ["Mo -2.72 3.85 1.00 held", "Mo -1.82 5.13 3.22 held", "Mo -1.82 1.28 5.44", "Mo -0.92 2.58 7.60", "Mo 0.00 3.85 1.00 held", "Mo 0.00 0.00 3.22 held", "Mo -2.72 3.85 5.46", "Mo -1.81 5.13 7.63", "Mo -1.82 1.28 1.00 held", "Mo -0.91 2.57 3.22 held", "Mo 0.00 3.85 5.44", "Mo 0.01 0.01 7.63", "O -0.83 2.51 9.82", "S 0.33 1.69 10.23", "O 0.15 0.26 9.86", "O 1.62 2.33 9.86", "C 0.29 1.70 12.02", "C 0.42 3.11 12.60", "C 0.09 3.11 14.09", "C 0.17 4.49 14.74", "C -0.22 4.47 16.22", "C -0.13 5.84 16.90", "C -0.54 5.82 18.37", "C -0.44 7.19 19.04", "H -0.68 1.24 12.27", "H 1.09 1.02 12.35", "H -0.25 3.79 12.05", "H 1.44 3.49 12.42", "H 0.76 2.41 14.63", "H -0.94 2.71 14.24", "H -0.49 5.20 14.20", "H 1.20 4.89 14.63", "H 0.43 3.75 16.76", "H -1.25 4.08 16.32", "H 0.90 6.23 16.82", "H -0.77 6.56 16.35", "H -1.58 5.44 18.45", "H 0.08 5.09 18.92", "H -0.76 7.15 20.09", "H 0.60 7.56 19.02", "H -1.06 7.93 18.52"]}, "run_times": ["rev-vdW-DF2 relaxation of a molecule in VASP, with the learned potential PET-MAD-S choosing the steps, 2 runs (30 atoms): 287 to 395 s each on 32 vCPUs (AMD EPYC).", "single points of a molecule in VASP, in rev-vdW-DF2, optB88-vdW, BEEF-vdW (30 atoms): 355 s on 32 vCPUs (AMD EPYC).", "single points of a molecule in VASP, in r²SCAN+rVV10 (30 atoms): 346 s on 32 vCPUs (AMD EPYC).", "rev-vdW-DF2 relaxation of a molecule in VASP, with the learned potential PET-MAD-S choosing the steps (2 atoms): 160 s on 8 vCPUs (AMD EPYC).", "single points of a molecule in VASP, in rev-vdW-DF2, optB88-vdW, BEEF-vdW (2 atoms): 206 s on 8 vCPUs (AMD EPYC).", "single points of a molecule in VASP, in r²SCAN+rVV10 (2 atoms): 183 s on 8 vCPUs (AMD EPYC).", "search over packings with the learned potential PET-MAD-S and D3, 2 runs (41 to 45 atoms): 186 to 642 s each on 16 vCPUs (AMD EPYC, Intel Xeon).", "rev-vdW-DF2 relaxation in VASP, with the learned potential PET-MAD-S choosing the steps, 14 runs (12 to 45 atoms): 670 to 4,644 s each on 16 vCPUs (AMD EPYC, Intel Xeon).", "single points in VASP, in rev-vdW-DF2, optB88-vdW, BEEF-vdW, 8 runs (12 to 45 atoms): 1,812 to 5,323 s each on 16 vCPUs (AMD EPYC).", "single points in VASP, in r²SCAN+rVV10, 6 runs (12 to 86 atoms): 1,664 to 7,915 s each on 32 vCPUs (AMD EPYC, Intel Xeon).", "single points in VASP, in rev-vdW-DF2, with spin, 2 runs (41 to 45 atoms): 750 to 1,092 s each on 16 vCPUs (AMD EPYC, Intel Xeon).", "search over packings with the learned potential PET-MAD-S and D3 (86 atoms): 786 s on 32 vCPUs (Intel Xeon).", "rev-vdW-DF2 relaxation in VASP, with the learned potential PET-MAD-S choosing the steps, 3 runs (86 atoms): 1,724 to 4,669 s each on 32 vCPUs (AMD EPYC, Intel Xeon).", "single points in VASP, in rev-vdW-DF2, optB88-vdW, BEEF-vdW, 2 runs (86 atoms): 4,567 to 6,004 s each on 32 vCPUs (AMD EPYC).", "single points in VASP, in rev-vdW-DF2, with spin (86 atoms): 1,794 s on 32 vCPUs (AMD EPYC)."]}